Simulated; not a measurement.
{"reaction": "Si(CH3)2(N(CH3)2)2 + Si(OH)(OSiH3)3 → Si(CH3)2(N(CH3)2)(OSi(OSiH3)3) + HN(CH3)2", "site": "Si(OH)(OSiH3)3 stands for a lone silanol. The surface is silica.", "what": "Exchange. It breaks Si–N and H–O, and makes Si–O and H–N.", "about": "In area-selective deposition, unwanted growth often starts at a few sites or flaws of the surface that should stay bare. This is one first reaction at such a site, of a precursor, a fragment of one, an inhibitor, a co-reactant or a by-product. The second reactant is a small molecule that stands for one site of a surface, and its other groups only cap the bonds that would go on into the solid. It's free in the gas, so it lacks the solid's stiffness, crowding and neighbouring sites, and a cap that bends round and binds can set a value or a trend. Each molecule is taken as a monomer, though some dimerise, as many of Al's do. The entropies and rates are those of two free molecules, so they don't give a chance of sticking to a surface. The reaction was listed by rule, so the same pair may react faster in another way, and its molecules may never have been made. A complex may be held by a cap, and needn't be the lowest. Formulas show which atoms were joined at the start, and no multiple bonds.", "method": {"program": "PySCF 2.15.1, in Gaussian basis sets with density fitting. Elements beyond Kr have scalar-relativistic core potentials, and lighter ones no relativity.", "search": "The learned potential OrbMol-v2 searched each molecule's shapes, conformers and spins. It sought the path from random guesses with the bonds half made, and by drawing the free molecules together, and followed each saddle down on both sides. Isomers of one complex are taken to interconvert freely.", "structures": "The lowest few forms of each molecule and the lowest path's saddles were relaxed in ωB97X-D3(BJ), in def2-TZVP with def2-SVP on C and H. So were that path's intermediates, and the reactants' complex and the deepest one where the potential binds them by over 34 kJ/mol, in one whole spin. That functional also gave the harmonic vibrations (by finite differences), the dipoles, the Mayer bond orders and the Hirshfeld charges, whose free atoms are spherical, spin-restricted Hartree–Fock ones.", "energies": "Single points on those structures in def2-TZVPD, with no counterpoise correction. ωB97M-V is the main method, and each molecule has the spin that is lowest in it. Open shells are unrestricted, and so is a singlet saddle, pair's complex or molecule with a partly filled d shell, where ωB97X-D3(BJ) finds that lower. Those states were tested for stability only in that functional, from which the others start. The d⁰ molecules of Cr, Ru and Os were tested too, unless a doubt says otherwise, but are taken as open shells only where all four functionals prefer that by 8 kJ/mol or more, since exact exchange favours it. Other singlet molecules are restricted and untested. r²SCAN has no exact exchange, and usually puts barriers too low. Spin–orbit coupling is left out, but for the levels of free O, OH and halogen atoms, which are from separate first-order PBE0 runs in our DFT code.", "thermal_terms": "Ideal gases at 1 bar, of rigid rotors with unscaled harmonic vibrations, each in one conformer. The entropy of modes under about 100 cm⁻¹ is damped by Grimme's formula. All the methods share these terms.", "rates": "Transition-state theory from the free reactants over each saddle, with Eckart's tunnelling. That is in series with their meeting, as hard spheres 5 Å across, and with the products' parting, by detailed balance with such a meeting (or for a single product, with its falling apart at kT/h). They're forward rates, in the limit of high pressure, with any complex in a steady state. An error of 10 kJ/mol changes one eightfold at 300 °C. The shared entropies' error can be tenfold too, and isn't in the spread."}, "known_errors": ["Against measurements on small molecules, ωB97M-V missed three of our five marks. Its reaction enthalpies are off by 7 kJ/mol on average (8%) in 27 cases with no transition metal, which passed, and by 20 (24%) in 14 with one, which missed. Its 16 rates of abstraction are off threefold on average, which passed. Its 12 other rates are off twentyfold, and their changes between like cases by 106%, which missed. The worst are its only two of transition metals: Ti(NMe2)4 with NH3 is ten million times too slow, for no known reason, and Fe(CO)4 with H2, which changes spin, 20,000 times too fast. Its 20 activation energies are off by 7 kJ/mol (42%), which missed. In that order CCSD(T), which lacks that Ti case, is off by 6%, 16%, elevenfold, eightfold and 21%. Four more cases have no calculated rate. Nearly all the rates are of silanes and germanes, and none is of Mo, W, Ru, Rh or Ir, nor of an exchange between centres, a silylation, an addition to an oxo or a transfer of O.", "In 47 random cases with a rate, most of them small, a separate search from other random starts gave one over ten times higher in 1 (2%), by 300,000 times, and over ten times lower in 2.", "DFT refines only the potential's lowest saddle for a stage, unless that fails. ", "No site's model was checked against a measurement on a surface. So a small difference between two sites may be chance."], "molecules": {"Si(CH3)2(N(CH3)2)2": {"spin": "singlet", "reacting_bonds": ["Si–N 1.73 Å, order 1.09"], "charges_e": ["Si +0.43"], "dipole_D": 0.1, "symmetry_number": 2}, "Si(OH)(OSiH3)3": {"spin": "singlet", "reacting_bonds": ["H–O 0.96 Å, order 0.93"], "dipole_D": 0.85, "symmetry_number": 1}, "Si(CH3)2(N(CH3)2)(OSi(OSiH3)3)": {"spin": "singlet", "reacting_bonds": ["Si–O 1.66 Å, order 1.07"], "charges_e": ["Si +0.47"], "dipole_D": 2.49, "symmetry_number": 1}, "HN(CH3)2": {"spin": "singlet", "reacting_bonds": ["H–N 1.01 Å, order 0.98"], "dipole_D": 1.07, "symmetry_number": 1}}, "reaction_enthalpy_at_298_K_kJ_mol": {"ωB97M-V": -83.3, "PW6B95-D3(BJ)": -89.8, "PBE0-D3(BJ)": -80.0, "r²SCAN-D4": -82.8, "range": "9.8 kJ/mol, 12% of their mean size", "signs": "agree"}, "of_which_zero_point_kJ_mol": 8.0, "reaction_entropy_at_298_K_J_mol_K": -52.2, "ωB97M-V_reaction_free_energy_at_1_bar_kJ_mol": {"100 °C": -64.5, "200 °C": -60.3, "300 °C": -56.2, "400 °C": -52.2}, "paths": [{"whole_spin": "singlet", "tries": 224, "path": "The lowest found. A lower one may exist.", "stages": [{"saddle_between": "the reactants' complex and the products' complex, by descents on the potential, whose saddle is like this one", "imaginary_mode_cm-1": "88i", "enthalpy_over_the_free_reactants_at_298_K_kJ_mol": {"ωB97M-V": 14.8, "PW6B95-D3(BJ)": 14.1, "PBE0-D3(BJ)": 18.9, "r²SCAN-D4": 17.3, "range": "4.8 kJ/mol, 29% of their mean size", "signs": "agree"}, "of_which_zero_point_kJ_mol": 17.2, "entropy_at_298_K_J_mol_K": -250.3, "parting": ["Si–N 1.92 Å, order 0.72", "H–O 1.75 Å, order 0.09"], "forming": ["Si–O 2.32 Å, order 0.28", "H–N 1.03 Å, order 0.86"], "charge_on_the_first_reactants_atoms_e": 0.4, "structure_Å": "C 0.00 0.00 0.00; H 0.83 0.30 0.66; H -0.89 0.61 0.23; H 0.30 0.15 -1.05; N -0.32 -1.43 0.23; C 0.87 -2.28 0.15; H 1.59 -1.99 0.94; H 0.59 -3.33 0.29; H 1.35 -2.17 -0.83; Si -1.81 -2.04 -0.82; C -2.42 -3.68 -0.17; H -2.51 -4.44 -0.96; H -1.78 -4.07 0.63; H -3.41 -3.51 0.28; C -3.00 -0.73 -1.40; H -2.68 0.29 -1.15; H -3.17 -0.80 -2.48; H -3.96 -0.90 -0.88; N -0.92 -2.45 -2.28; C -0.53 -1.46 -3.26; H -0.79 -1.77 -4.29; H 0.56 -1.27 -3.25; H -1.03 -0.50 -3.07; C -0.29 -3.73 -2.55; H -0.61 -4.13 -3.53; H 0.82 -3.65 -2.58; H -0.55 -4.47 -1.79; O -2.53 -1.37 1.28; H -0.79 -1.48 1.15; Si -3.26 -0.19 2.02; O -2.72 -0.09 3.58; Si -1.54 -1.04 4.19; H -0.30 -0.98 3.36; H -1.96 -2.46 4.29; H -1.20 -0.54 5.55; O -4.90 -0.36 2.07; Si -5.77 -1.73 1.82; H -7.17 -1.46 2.20; H -5.24 -2.86 2.64; H -5.73 -2.13 0.39; O -3.02 1.29 1.35; Si -4.09 2.45 0.91; H -5.01 1.96 -0.15; H -4.88 2.93 2.07; H -3.30 3.59 0.35"}], "lowest_complexes_found": [{"what": "the reactants' complex", "enthalpy_over_the_free_reactants_at_298_K_kJ_mol": {"ωB97M-V": -51.1, "PW6B95-D3(BJ)": -49.2, "PBE0-D3(BJ)": -53.8, "r²SCAN-D4": -53.8, "range": "4.6 kJ/mol, 9% of their mean size", "signs": "agree"}, "entropy_at_298_K_J_mol_K": -206.1, "parting": ["Si–N 1.77 Å, order 0.91", "H–O 1.00 Å, order 0.84"], "forming": ["Si–O 3.73 Å, order 0.00", "H–N 1.71 Å, order 0.14"], "charge_on_the_first_reactants_atoms_e": 0.17}]}], "rates": {"°C": [100, 200, 300, 400], "log10_rate_constant_cm3_per_molecule_and_s": {"ωB97M-V": [-21.5, -20.9, -20.4, -20.1], "PW6B95-D3(BJ)": [-21.4, -20.8, -20.4, -20.0], "PBE0-D3(BJ)": [-22.1, -21.3, -20.8, -20.4], "r²SCAN-D4": [-21.9, -21.2, -20.7, -20.3], "range": [0.7, 0.5, 0.4, 0.4]}, "ωB97M-V_log10_chance_per_collision": [-11.9, -11.3, -10.9, -10.6], "ωB97M-V_limited_at_300_°C_by": "a saddle", "ωB97M-V_tunnelling_factor_at_the_highest_saddle": [1.0, 1.0, 1.0, 1.0]}, "doubts": ["Some of these results are doubtful; see the notes after them."], "notes_on_the_results": {"doubts": ["On the potential the singlet saddle's descent towards the products stops in a strained form, about 80 kJ/mol over them. The way between the two wasn't sought, so the barrier may be higher."]}, "run_times": ["search over shapes, conformers and spins, with the learned potential OrbMol-v2, 2 runs (27 to 35 atoms): 131 to 301 s each on 16 vCPUs (AMD EPYC).", "ωB97X-D3(BJ) relaxations and vibrations, and single points in four functionals, in PySCF (27 atoms): 2,065 s on 8 vCPUs (AMD EPYC).", "search over shapes, conformers and spins, with the learned potential OrbMol-v2, 2 runs (10 to 18 atoms): 25 to 70 s each on 4 vCPUs (AMD EPYC).", "ωB97X-D3(BJ) relaxations and vibrations, and single points in four functionals, in PySCF (18 atoms): 841 s on 16 vCPUs (AMD EPYC).", "ωB97X-D3(BJ) relaxations and vibrations, and single points in four functionals, in PySCF (35 atoms): 5,556 s on 32 vCPUs (Intel Xeon).", "ωB97X-D3(BJ) relaxations and vibrations, and single points in four functionals, in PySCF (10 atoms): 95 s on 4 vCPUs (AMD EPYC).", "search for a reaction's path, with the learned potential OrbMol-v2 (45 atoms): 2,201 s on 16 vCPUs (AMD EPYC).", "ωB97X-D3(BJ) saddle search and vibrations, and single points in four functionals, in PySCF (45 atoms): 11,108 s on 32 vCPUs (Intel Xeon).", "ωB97X-D3(BJ) relaxation of a complex, its vibrations, and single points in four functionals, in PySCF (45 atoms): 11,881 s on 32 vCPUs (AMD EPYC).", "search for a reaction's path, with the learned potential OrbMol-v2 (45 atoms): 1,496 s on 32 vCPUs (AMD EPYC)."]}